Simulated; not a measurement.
{"reaction": "MoF6 + SiCl2 → Mo(SiCl2F)F5", "what": "Insertion in the gas: SiCl2 inserts into the Mo–F bond.", "about": "One reaction of two uncharged molecules in the gas. The first is a precursor for atomic layer or chemical vapour deposition, a fragment of one or the product of its earlier exchanges, and the other a co-reactant, etchant, by-product or radical that it may meet. Such reactions run where doses overlap, and are only analogues of those on a surface. The reaction was listed by rule, so the same pair may react faster in another way, and its molecules may never have been made. Each is taken as a monomer, though some, such as BH3 and many of Al's, dimerise. Formulas show which atoms are joined, and no multiple bonds.", "method": {"program": "PySCF 2.15.1, in Gaussian basis sets with density fitting. Elements beyond Kr have scalar-relativistic core potentials, and lighter ones no relativity.", "search": "The learned potential OrbMol-v2 searched each molecule's shapes, conformers and spins. It sought the path from random guesses with the bonds half made, and by drawing the free molecules together, and followed each saddle down on both sides. Isomers of one complex are taken to interconvert freely.", "structures": "The lowest few forms of each molecule and the lowest path's saddles were relaxed in ωB97X-D3(BJ), in def2-TZVP with def2-SVP on C and H. So were that path's intermediates, and the reactants' complex and the deepest one where the potential binds them by over 34 kJ/mol, in one whole spin. That functional also gave the harmonic vibrations (by finite differences), the dipoles, the Mayer bond orders and the Hirshfeld charges, whose free atoms are spherical, spin-restricted Hartree–Fock ones.", "energies": "Single points on those structures in def2-TZVPD, with no counterpoise correction. ωB97M-V is the main method, and each molecule has the spin that is lowest in it. Open shells are unrestricted, and so is a singlet saddle, pair's complex or molecule with a partly filled d shell, where ωB97X-D3(BJ) finds that lower. Those states were tested for stability only in that functional, from which the others start. The d⁰ molecules of Cr, Ru and Os were tested too, unless a doubt says otherwise, but are taken as open shells only where all four functionals prefer that by 8 kJ/mol or more, since exact exchange favours it. Other singlet molecules are restricted and untested. r²SCAN has no exact exchange, and usually puts barriers too low. Spin–orbit coupling is left out, but for the levels of free O, OH and halogen atoms, which are from separate first-order PBE0 runs in our DFT code.", "CCSD(T)": "On restricted Hartree–Fock orbitals with a frozen core, in def2-TZVPP, plus MP2's change on going to def2-QZVPP. It isn't extrapolated to a complete basis. Transition metals' outer s and p shells, and the d shells of Ga to Br and In to I, are correlated in these valence bases with no counterpoise correction, which overbinds their saddles and complexes (by up to 26 kJ/mol, or 39%, in a few tests in MP2).", "thermal_terms": "Ideal gases at 1 bar, of rigid rotors with unscaled harmonic vibrations, each in one conformer. The entropy of modes under about 100 cm⁻¹ is damped by Grimme's formula. All the methods share these terms.", "rates": "Transition-state theory from the free reactants over each saddle, with Eckart's tunnelling. That is in series with their meeting, as hard spheres 5 Å across, and with the products' parting, by detailed balance with such a meeting (or for a single product, with its falling apart at kT/h). They're forward rates, in the limit of high pressure, with any complex in a steady state. An error of 10 kJ/mol changes one eightfold at 300 °C. The shared entropies' error can be tenfold too, and isn't in the spread."}, "known_errors": ["Against measurements on small molecules, ωB97M-V missed three of our five marks. Its reaction enthalpies are off by 7 kJ/mol on average (8%) in 27 cases with no transition metal, which passed, and by 20 (24%) in 14 with one, which missed. Its 16 rates of abstraction are off threefold on average, which passed. Its 12 other rates are off twentyfold, and their changes between like cases by 106%, which missed. The worst are its only two of transition metals: Ti(NMe2)4 with NH3 is ten million times too slow, for no known reason, and Fe(CO)4 with H2, which changes spin, 20,000 times too fast. Its 20 activation energies are off by 7 kJ/mol (42%), which missed. In that order CCSD(T), which lacks that Ti case, is off by 6%, 16%, elevenfold, eightfold and 21%. Four more cases have no calculated rate. Nearly all the rates are of silanes and germanes, and none is of Mo, W, Ru, Rh or Ir, nor of an exchange between centres, a silylation, an addition to an oxo or a transfer of O.", "In 47 random cases with a rate, most of them small, a separate search from other random starts gave one over ten times higher in 1 (2%), by 300,000 times, and over ten times lower in 2.", "DFT refines only the potential's lowest saddle for a stage, unless that fails. "], "molecules": {"MoF6": {"spin": "singlet", "reacting_bonds": ["Mo–F 1.82 Å, order 0.97"], "charges_e": ["Mo +1.15"], "dipole_D": 0.0, "symmetry_number": 24}, "SiCl2": {"spin": "singlet", "dipole_D": 0.89, "symmetry_number": 2}, "Mo(SiCl2F)F5": {"spin": "singlet", "reacting_bonds": ["Mo–Si 2.53 Å, order 0.86", "Si–F 1.58 Å, order 1.20"], "charges_e": ["Mo +0.95", "Si +0.32"], "dipole_D": 1.39, "symmetry_number": 1}}, "the_parted_bond_in_the_product": "Mo–F 3.33 Å, order 0.00", "reaction_enthalpy_at_298_K_kJ_mol": {"ωB97M-V": -187.5, "PW6B95-D3(BJ)": -189.7, "PBE0-D3(BJ)": -190.0, "r²SCAN-D4": -175.0, "CCSD(T)": -197.1, "range": "22.1 kJ/mol, 12% of their mean size", "signs": "agree"}, "of_which_zero_point_kJ_mol": 6.9, "reaction_entropy_at_298_K_J_mol_K": -149.7, "ωB97M-V_reaction_free_energy_at_1_bar_kJ_mol": {"100 °C": -130.8, "200 °C": -114.7, "300 °C": -98.8, "400 °C": -82.8}, "paths": [{"whole_spin": "singlet", "tries": 192, "path": "The lowest found. A lower one may exist.", "stages": [{"saddle_between": "the reactants' complex and the product, by descents in DFT", "imaginary_mode_cm-1": "113i", "enthalpy_over_the_free_reactants_at_298_K_kJ_mol": {"ωB97M-V": 37.7, "PW6B95-D3(BJ)": 29.8, "PBE0-D3(BJ)": 30.3, "r²SCAN-D4": 28.3, "CCSD(T)": 41.4, "range": "13.1 kJ/mol, 39% of their mean size", "signs": "agree"}, "of_which_zero_point_kJ_mol": 3.1, "entropy_at_298_K_J_mol_K": -145.9, "parting": ["Mo–F 1.87 Å, order 0.82"], "forming": ["Mo–Si 3.33 Å, order 0.24", "Si–F 2.58 Å, order 0.06"], "charge_on_the_first_reactants_atoms_e": 0.01, "structure_Å": "Mo 0.00 0.00 0.00; F -1.39 0.98 -0.63; F -1.05 -1.37 -0.71; F 1.11 -0.53 -1.34; F 1.07 1.46 -0.20; F -0.29 0.76 1.63; F 0.75 -1.30 1.02; Cl -4.37 -1.35 0.12; Si -2.68 -1.50 1.28; Cl -2.51 -3.53 1.54"}]}], "rates": {"°C": [100, 200, 300, 400], "log10_rate_constant_cm3_per_molecule_and_s": {"ωB97M-V": [-19.5, -18.4, -17.6, -17.1], "PW6B95-D3(BJ)": [-18.4, -17.5, -16.9, -16.5], "PBE0-D3(BJ)": [-18.5, -17.5, -16.9, -16.5], "r²SCAN-D4": [-18.2, -17.3, -16.8, -16.3], "CCSD(T)": [-20.0, -18.8, -17.9, -17.4], "range": [1.8, 1.5, 1.1, 1.1]}, "ωB97M-V_log10_chance_per_collision": [-9.9, -8.8, -8.1, -7.6], "ωB97M-V_limited_at_300_°C_by": "a saddle", "ωB97M-V_tunnelling_factor_at_the_highest_saddle": [1.0, 1.0, 1.0, 1.0]}, "doubts": ["A single product has to lose its energy in collisions, so at a reactor's low pressure the rate can be far lower, or the product may fall apart in another way.", "Some of these results are doubtful; see the notes after them."], "notes_on_the_results": {"doubts": ["In ωB97X-D3(BJ) Mo(SiCl2F)F5 has a singlet form at least 111 kJ/mol lower, in which a new F–Si bond has formed, so it may not last."]}, "run_times": ["search over shapes, conformers and spins, with the learned potential OrbMol-v2, 3 runs (3 to 10 atoms): 10 to 36 s each on 4 vCPUs (AMD EPYC).", "ωB97X-D3(BJ) relaxations and vibrations, and single points in four functionals, in PySCF (7 atoms): 222 s on 8 vCPUs (Intel Xeon).", "ωB97X-D3(BJ) relaxations and vibrations, and single points in four functionals, in PySCF (3 atoms): 74 s on 4 vCPUs (AMD EPYC).", "ωB97X-D3(BJ) relaxations and vibrations, and single points in four functionals, in PySCF (10 atoms): 1,987 s on 16 vCPUs (Intel Xeon).", "search for a reaction's path, with the learned potential OrbMol-v2, 2 runs (10 atoms): 266 to 392 s each on 16 vCPUs (AMD EPYC).", "ωB97X-D3(BJ) saddle search and vibrations, and single points in four functionals, in PySCF (10 atoms): 2,099 s on 16 vCPUs (AMD EPYC).", "CCSD(T) in a triple-zeta basis, and MP2 in that and a quadruple-zeta one, in PySCF, 2 runs (10 atoms): 3,707 to 5,169 s each on 32 vCPUs (AMD EPYC).", "CCSD(T) in a triple-zeta basis, and MP2 in that and a quadruple-zeta one, in PySCF (7 atoms): 585 s on 16 vCPUs (AMD EPYC).", "CCSD(T) in a triple-zeta basis, and MP2 in that and a quadruple-zeta one, in PySCF (3 atoms): 32 s on 4 vCPUs (AMD EPYC)."]}